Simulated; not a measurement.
{"series": "Local modes of C_O–Ge_Si in α-quartz SiO₂, by charge", "what_changes": "the charge", "about": "These values are gathered from the members' own records, and the series may have further members that aren't given here. A pair of members is compared in the methods that have both. The methods disagree on it if two put it in opposite orders, each by more than any stated margin, and it's otherwise too close to tell if one is within that margin. Signs are counted likewise. A percentage is null where the mean size is within the margin. Agreement between methods doesn't show that they're right.", "quantities": [{"quantity": "the harmonic wavenumber of the highest local vibrational mode of the defect's light atoms and their neighbours, in cm⁻¹", "methods_and_checks": ["Plane-wave PAW DFT in VASP, by finite displacements, in cells of 64 to 224 sites. Each method relaxes the defect itself, on one fixed lattice. A mode counts as local only outside the host's phonon bands, so a defect with none may still vibrate faster than one whose mode lies in a gap between them. Another method's value is for the mode that is highest in r²SCAN, though it may not be that method's own highest. It's r²SCAN's value times their ratio, which may be from a smaller cell or fewer k-points. A small v is a vacancy. For modes of heavier atoms, r²SCAN passed a check against 45 measured lines in semiconductors, with none in an oxide. It found no mode for one. Its harmonic values of the rest were 2.0% off on average and 9% at worst, and its changes between defects in one host were 8% off, with the right sign in 269 of the 270 that were over 3%. HSE06 was about 2% off, and PBEsol and RPBE 3 to 4% too low."], "members": [{"member": "-2", "note": "In r²SCAN it lies in the gap between the host's phonon bands, from 861 to 1062 cm⁻¹. The light atom with the largest share is C (50%), which is nearest to Si at 1.75 Å and Si at 1.79 Å.", "r²SCAN": 981.0, "HSE06": 995.0, "PBEsol": 958.0}, {"member": "-1", "note": "In r²SCAN it lies in the gap between the host's phonon bands, from 861 to 1062 cm⁻¹. The light atom with the largest share is C (57%), which is nearest to Si at 1.77 Å and Ge at 1.82 Å.", "r²SCAN": 1028.0, "HSE06": 1043.0, "PBEsol": 988.0, "RPBE": 982.0}, {"member": "0", "note": "In r²SCAN it lies in the gap between the host's phonon bands, from 861 to 1062 cm⁻¹. The light atom with the largest share is C (68%), which is nearest to Si at 1.80 Å and Ge at 1.86 Å.", "r²SCAN": 1029.0, "HSE06": 1046.0, "PBEsol": 1010.0, "RPBE": 1006.0}], "agreement": {"margin": 10.0, "all methods": {"on_each_member's_sign": {"agree": 3, "disagree": 0}, "on_each_pair's_order": {"agree": 2, "disagree": 0, "too_close_to_tell": 1}}, "HSE06 against r²SCAN": {"on_each_member's_sign": {"agree": 3, "disagree": 0}, "on_each_pair's_order": {"agree": 2, "disagree": 0, "too_close_to_tell": 1}, "mean_difference": 15.3, "mean_absolute_difference_as_percent_of_the_mean_size": 1.5, "mean_absolute_difference_in_changes_between_members_as_percent_of_their_mean_size": 6.2}, "PBEsol against r²SCAN": {"on_each_member's_sign": {"agree": 3, "disagree": 0}, "on_each_pair's_order": {"agree": 2, "disagree": 0, "too_close_to_tell": 1}, "mean_difference": -27.3, "mean_absolute_difference_as_percent_of_the_mean_size": 2.7, "mean_absolute_difference_in_changes_between_members_as_percent_of_their_mean_size": 43.8}, "RPBE against r²SCAN": {"on_each_member's_sign": {"agree": 2, "disagree": 0}, "on_each_pair's_order": {"agree": 0, "disagree": 0, "too_close_to_tell": 1}, "mean_difference": -34.5, "mean_absolute_difference_as_percent_of_the_mean_size": 3.4, "mean_absolute_difference_in_changes_between_members_as_percent_of_their_mean_size": null}}}]}